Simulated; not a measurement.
{"series": "Thermal ALD from RuO4 and Si2H6", "what_changes": "the film or its face", "about": "These values are gathered from the members' own records, and the series may have further members that aren't given here. A pair of members is compared in the methods that have both. The methods disagree on it if two put it in opposite orders, each by more than any stated margin, and it's otherwise too close to tell if one is within that margin. Signs are counted likewise. A percentage is null where the mean size is within the margin. Agreement between methods doesn't show that they're right.", "quantities": [{"quantity": "the lowest temperature at which the precursor by itself goes on depositing its metal, or a carbide, nitride, oxide or phosphide of it, in K", "methods_and_checks": ["Our own mean-field simulations of thermal ALD on one face of the film, every 25 °C from 50 to 650 °C, with rate constants from plane-wave DFT: rev-vdW-DF2's structures and vibrations, and each functional's single points. Doses are 10 Pa of the precursor for 2 s and 100 Pa of each co-reactant for 10 s. optB88-vdW is close kin to rev-vdW-DF2, and RPBE has no dispersion, which can give a molecule a false barrier to landing. The model has only the film's own surface and buries free carbon only where a quantity says so, so it can miss the decomposition that ends a real window. It assumes that by-products never return, so that an uphill cycle can run, that a dose of Si or B limits itself, and that just one layer of a compound film can react in a cycle, and mixes freely. It also assumes that H and a co-reactant's own species don't crowd the precursor's, though in DFT's layers they do. Many windows rest on that, so a note gives rev-vdW-DF2's value with shared crowding where it differs. Each cycle has its own list of steps, whose choice can change a carbon-bearing precursor's growth hundreds of times, and decide whether there is any. A full layer can jam, since a step's products need their whole size in it, which can give a false lack of growth. Growth can be very sensitive to those sizes: making one residue 7% smaller cut one cycle's a hundredfold, and giving fragments that differ only in H their own sizes, in place of one, moved some onsets by over 200 K, in several functionals alike. Growth counts as the film's where it's near its composition, the precursor doesn't go on depositing with its residues, and no one foreign solid stays favoured, with over one atom a nm² of its foreign elements on the face, through all the doses (in unlimited growth, the precursor's) of the last cycle, or of most of the last ones where they swing. One usually is after some dose, so a real film may be impure. Growth doesn't count as self-limited where a longer dose of the precursor, or of a co-reactant with Al or Zn, was found to raise the deposit steeply, to several layers. All four functionals put every checked deposition from a halide, a carbonyl or RuO4 too far uphill, by about half of its enthalpy's mean size, so a lack of growth, or etching, may be false even where they agree. This model missed our pass mark against published processes (70% of each outcome right, and temperatures within 50 K, better than guessing their median and 75% in order). So did an earlier version, whose cases guided its changes. It ran at its own doses, on flat faces, and is fitted to no case, but wasn't built blind to any. Growth counted, self-limited or not, at any temperature that the paper tried, unless one foreign solid stayed favoured. The figures are rev-vdW-DF2's. Its new cases are too few for a pass. Of 6 processes that grew the metal, it grew it in 3, but all of those are just old cases with one more dose. In 6 that grew an oxide or a nitride, it grew no metal, but nothing else either. For 7 precursors, its temperatures of decomposition were a mean 219 K from the published ones (42% of the absolute temperature; +162 K with its sign), or 120 K (23%; +40 K) if their carbon can become graphite, against 85 K for guessing their median. Many of the published ones are only upper bounds, and one is disputed. On the old cases, which are no test of the changes, it grew the metal in 19 of the 24 that did (RPBE in 4, and rev-vdW-DF2 in 2 if every adsorbate crowds every other), and wrongly in 3 of the 11 that didn't. It was off by 78 K (16%; +58 K) in 18 lowest reported temperatures of growth, against 47 K for guessing, and by 267 K (50%; +255 K) in 8 of decomposition, or 126 K (24%; +37 K) with graphite, against 86 K. Temperatures outside 50 to 650 °C count as those ends, and without graphite 9 of the 15 precursors didn't decompose below 650 °C. Most of the processes that grew the metal burn the ligands of Ru, Rh or Ir, and none confirms the model's growth from a chloride, or of a silicide or an aluminide. The model also missed our pass mark on published processes for Co, Cu, Ni, Pt, W and four nitrides, with no silicide or aluminide among them. They were listed beforehand, but the model was then changed after runs on closely related cycles, and a few weren't calculated. In rev-vdW-DF2 it grew the metal in 13 of 15 that did (7 if every adsorbate crowds every other, and 4 in RPBE), though two of those were only a Cu precursor's own decomposition. The count stayed at 13 until more of nitrogen's steps were added, which made it 14, but that came after these results had been seen, so the gain is no test. It grew the metal in just 2 of 12 more that had been set aside as poorer tests. It grew a conducting nitride in 2 of 10 that did, and only from 450 °C. Of 28 that gave an oxide, another nitride or nothing, it wrongly grew the conductor in 11 (4 with that crowding), and nothing in 14. With O₂ or O₃ as the only co-reactant, all 12 processes of Co, Cu, Ni and W really gave oxides, but it gave the metal in 7. It was off by a mean 122 K (23% of the absolute temperature; +89 K with its sign) in 11 lowest reported temperatures of growth, most of all on the nitrides, against 79 K for guessing their median. In 11 temperatures of decomposition, many only bounds and none on Cu or Ni, it was off by 264 K (51%; +264 K), or 135 K (26%; +84 K) with graphite, against 66 K. Those figures count as 650 °C the 2 that didn't grow below that, and the 7 that didn't decompose (1 with graphite)."], "members": [{"member": "Ru(0001)", "note": "None up to 923 K in rev-vdW-DF2 and RPBE. RuO3 leaves as fast as its vapour pressure in the model allows at 425 to 650 °C in rev-vdW-DF2; 625 to 650 °C in r²SCAN+rVV10; 450 to 650 °C in optB88-vdW. That rate is an upper bound, and the pressure can be several powers of ten off, so any etching, onset or end of growth there is unsure.", "r²SCAN+rVV10": 823.0, "optB88-vdW": 898.0}, {"member": "Ru(10-11)", "note": "None up to 923 K in RPBE. In RPBE it may lie at a temperature above 673 K whose equations couldn't be integrated. RuO3 leaves as fast as its vapour pressure in the model allows at 425 to 650 °C in rev-vdW-DF2; 625 to 650 °C in r²SCAN+rVV10; 450 to 650 °C in optB88-vdW. That rate is an upper bound, and the pressure can be several powers of ten off, so any etching, onset or end of growth there is unsure. In rev-vdW-DF2 at 50 to 450 °C the cycles leave over 1.5 units of adsorbed oxide on each nm². It's crowded by its footprint, a rough rule on which the growth can depend strongly.", "rev-vdW-DF2": 673.0, "r²SCAN+rVV10": 698.0, "optB88-vdW": 673.0}, {"member": "Ru(10-15)", "note": "None up to 923 K in RPBE. In the model all sites are alike, and each fragment and top has the best place that was found, so on this face every site can act as the step's edge, and the terraces have no paths of their own. RuO3 leaves as fast as its vapour pressure in the model allows at 425 to 650 °C in rev-vdW-DF2; 625 to 650 °C in r²SCAN+rVV10; 450 to 650 °C in optB88-vdW. That rate is an upper bound, and the pressure can be several powers of ten off, so any etching, onset or end of growth there is unsure. In rev-vdW-DF2 at 50 to 625 °C the cycles leave over 1.5 units of adsorbed oxide on each nm². It's crowded by its footprint, a rough rule on which the growth can depend strongly.", "rev-vdW-DF2": 648.0, "r²SCAN+rVV10": 698.0, "optB88-vdW": 648.0}], "agreement": {"margin": 25.0, "all methods": {"on_each_member's_sign": {"agree": 3, "disagree": 0}, "on_each_pair's_order": {"agree": 2, "disagree": 0, "too_close_to_tell": 1}}, "optB88-vdW against r²SCAN+rVV10": {"on_each_member's_sign": {"agree": 3, "disagree": 0}, "on_each_pair's_order": {"agree": 2, "disagree": 0, "too_close_to_tell": 1}, "mean_difference": 0.0, "mean_absolute_difference_as_percent_of_the_mean_size": 6.8, "mean_absolute_difference_in_changes_between_members_as_percent_of_their_mean_size": 100.0}, "rev-vdW-DF2 against r²SCAN+rVV10": {"on_each_member's_sign": {"agree": 2, "disagree": 0}, "on_each_pair's_order": {"agree": 0, "disagree": 0, "too_close_to_tell": 1}, "mean_difference": -37.5, "mean_absolute_difference_as_percent_of_the_mean_size": 5.4, "mean_absolute_difference_in_changes_between_members_as_percent_of_their_mean_size": null}}}, {"quantity": "the width of the film's window of self-limited growth up to 400 °C, in K (25 for each temperature in it)", "methods_and_checks": ["Our own mean-field simulations of thermal ALD on one face of the film, every 25 °C from 50 to 650 °C, with rate constants from plane-wave DFT: rev-vdW-DF2's structures and vibrations, and each functional's single points. Doses are 10 Pa of the precursor for 2 s and 100 Pa of each co-reactant for 10 s. optB88-vdW is close kin to rev-vdW-DF2, and RPBE has no dispersion, which can give a molecule a false barrier to landing. The model has only the film's own surface and buries free carbon only where a quantity says so, so it can miss the decomposition that ends a real window. It assumes that by-products never return, so that an uphill cycle can run, that a dose of Si or B limits itself, and that just one layer of a compound film can react in a cycle, and mixes freely. It also assumes that H and a co-reactant's own species don't crowd the precursor's, though in DFT's layers they do. Many windows rest on that, so a note gives rev-vdW-DF2's value with shared crowding where it differs. Each cycle has its own list of steps, whose choice can change a carbon-bearing precursor's growth hundreds of times, and decide whether there is any. A full layer can jam, since a step's products need their whole size in it, which can give a false lack of growth. Growth can be very sensitive to those sizes: making one residue 7% smaller cut one cycle's a hundredfold, and giving fragments that differ only in H their own sizes, in place of one, moved some onsets by over 200 K, in several functionals alike. Growth counts as the film's where it's near its composition, the precursor doesn't go on depositing with its residues, and no one foreign solid stays favoured, with over one atom a nm² of its foreign elements on the face, through all the doses (in unlimited growth, the precursor's) of the last cycle, or of most of the last ones where they swing. One usually is after some dose, so a real film may be impure. Growth doesn't count as self-limited where a longer dose of the precursor, or of a co-reactant with Al or Zn, was found to raise the deposit steeply, to several layers. All four functionals put every checked deposition from a halide, a carbonyl or RuO4 too far uphill, by about half of its enthalpy's mean size, so a lack of growth, or etching, may be false even where they agree. This model missed our pass mark against published processes (70% of each outcome right, and temperatures within 50 K, better than guessing their median and 75% in order). So did an earlier version, whose cases guided its changes. It ran at its own doses, on flat faces, and is fitted to no case, but wasn't built blind to any. Growth counted, self-limited or not, at any temperature that the paper tried, unless one foreign solid stayed favoured. The figures are rev-vdW-DF2's. Its new cases are too few for a pass. Of 6 processes that grew the metal, it grew it in 3, but all of those are just old cases with one more dose. In 6 that grew an oxide or a nitride, it grew no metal, but nothing else either. For 7 precursors, its temperatures of decomposition were a mean 219 K from the published ones (42% of the absolute temperature; +162 K with its sign), or 120 K (23%; +40 K) if their carbon can become graphite, against 85 K for guessing their median. Many of the published ones are only upper bounds, and one is disputed. On the old cases, which are no test of the changes, it grew the metal in 19 of the 24 that did (RPBE in 4, and rev-vdW-DF2 in 2 if every adsorbate crowds every other), and wrongly in 3 of the 11 that didn't. It was off by 78 K (16%; +58 K) in 18 lowest reported temperatures of growth, against 47 K for guessing, and by 267 K (50%; +255 K) in 8 of decomposition, or 126 K (24%; +37 K) with graphite, against 86 K. Temperatures outside 50 to 650 °C count as those ends, and without graphite 9 of the 15 precursors didn't decompose below 650 °C. Most of the processes that grew the metal burn the ligands of Ru, Rh or Ir, and none confirms the model's growth from a chloride, or of a silicide or an aluminide. The model also missed our pass mark on published processes for Co, Cu, Ni, Pt, W and four nitrides, with no silicide or aluminide among them. They were listed beforehand, but the model was then changed after runs on closely related cycles, and a few weren't calculated. In rev-vdW-DF2 it grew the metal in 13 of 15 that did (7 if every adsorbate crowds every other, and 4 in RPBE), though two of those were only a Cu precursor's own decomposition. The count stayed at 13 until more of nitrogen's steps were added, which made it 14, but that came after these results had been seen, so the gain is no test. It grew the metal in just 2 of 12 more that had been set aside as poorer tests. It grew a conducting nitride in 2 of 10 that did, and only from 450 °C. Of 28 that gave an oxide, another nitride or nothing, it wrongly grew the conductor in 11 (4 with that crowding), and nothing in 14. With O₂ or O₃ as the only co-reactant, all 12 processes of Co, Cu, Ni and W really gave oxides, but it gave the metal in 7. It was off by a mean 122 K (23% of the absolute temperature; +89 K with its sign) in 11 lowest reported temperatures of growth, most of all on the nitrides, against 79 K for guessing their median. In 11 temperatures of decomposition, many only bounds and none on Cu or Ni, it was off by 264 K (51%; +264 K), or 135 K (26%; +84 K) with graphite, against 66 K. Those figures count as 650 °C the 2 that didn't grow below that, and the 7 that didn't decompose (1 with graphite)."], "members": [{"member": "Ru(0001)", "note": "RuO3 or SiO leaves as fast as its vapour pressure in the model allows at 425 to 650 °C in rev-vdW-DF2; 625 to 650 °C in r²SCAN+rVV10; 450 to 650 °C in optB88-vdW; 425 to 550 °C in RPBE. That rate is an upper bound, and the pressure can be several powers of ten off, so any etching, onset or end of growth there is unsure. Up to 400 °C the film is etched as RuO3 in only some functionals (375 to 400 °C in RPBE), so that may be their error. At 375 °C that gas's vapour pressure is about 1e-7 Pa in rev-vdW-DF2, 1e-12 Pa in r²SCAN+rVV10, 1e-7 Pa in optB88-vdW and 1e4 Pa in RPBE.", "rev-vdW-DF2": 0.0, "r²SCAN+rVV10": 0.0, "optB88-vdW": 0.0, "RPBE": 0.0}, {"member": "Ru(10-11)", "note": "RuO3 or SiO leaves as fast as its vapour pressure in the model allows at 425 to 650 °C in rev-vdW-DF2; 625 to 650 °C in r²SCAN+rVV10; 450 to 650 °C in optB88-vdW; 425 to 475 °C in RPBE. That rate is an upper bound, and the pressure can be several powers of ten off, so any etching, onset or end of growth there is unsure. Up to 400 °C the film is etched as RuO3 in only some functionals (300 to 400 °C in RPBE), so that may be their error. At 300 °C that gas's vapour pressure is about 1e-9 Pa in rev-vdW-DF2, 1e-15 Pa in r²SCAN+rVV10, 1e-10 Pa in optB88-vdW and 1e3 Pa in RPBE. In rev-vdW-DF2 at 50 to 450 °C the cycles leave over 1.5 units of adsorbed oxide on each nm². It's crowded by its footprint, a rough rule on which the growth can depend strongly.", "rev-vdW-DF2": 0.0, "r²SCAN+rVV10": 0.0, "optB88-vdW": 0.0, "RPBE": 0.0}, {"member": "Ru(10-15)", "note": "In the model all sites are alike, and each fragment and top has the best place that was found, so on this face every site can act as the step's edge, and the terraces have no paths of their own. RuO3 or SiO leaves as fast as its vapour pressure in the model allows at 425 to 650 °C in rev-vdW-DF2; 625 to 650 °C in r²SCAN+rVV10; 450 to 650 °C in optB88-vdW; 425 to 550 °C in RPBE. That rate is an upper bound, and the pressure can be several powers of ten off, so any etching, onset or end of growth there is unsure. Up to 400 °C the film is etched as RuO3 in only some functionals (225 to 400 °C in RPBE), so that may be their error. At 225 °C that gas's vapour pressure is about 1e-12 Pa in rev-vdW-DF2, 1e-19 Pa in r²SCAN+rVV10, 1e-13 Pa in optB88-vdW and 1e2 Pa in RPBE. In rev-vdW-DF2 at 50 to 625 °C the cycles leave over 1.5 units of adsorbed oxide on each nm². It's crowded by its footprint, a rough rule on which the growth can depend strongly. Near or below the simulated amounts of Si*, DFT's layers rebuild the face or react, so their saturation is unsure, and a real face may go on reacting.", "rev-vdW-DF2": 0.0, "r²SCAN+rVV10": 0.0, "optB88-vdW": 0.0, "RPBE": 0.0}], "agreement": {"margin": 25.0, "all methods but RPBE": {"on_each_member's_sign": {"agree": 0, "disagree": 0, "too_close_to_tell": 3}, "on_each_pair's_order": {"agree": 0, "disagree": 0, "too_close_to_tell": 3}}, "all methods": {"on_each_member's_sign": {"agree": 0, "disagree": 0, "too_close_to_tell": 3}, "on_each_pair's_order": {"agree": 0, "disagree": 0, "too_close_to_tell": 3}}, "r²SCAN+rVV10 against rev-vdW-DF2": {"on_each_member's_sign": {"agree": 0, "disagree": 0, "too_close_to_tell": 3}, "on_each_pair's_order": {"agree": 0, "disagree": 0, "too_close_to_tell": 3}, "mean_difference": 0.0, "mean_absolute_difference_as_percent_of_the_mean_size": null, "mean_absolute_difference_in_changes_between_members_as_percent_of_their_mean_size": null}, "optB88-vdW against rev-vdW-DF2": {"on_each_member's_sign": {"agree": 0, "disagree": 0, "too_close_to_tell": 3}, "on_each_pair's_order": {"agree": 0, "disagree": 0, "too_close_to_tell": 3}, "mean_difference": 0.0, "mean_absolute_difference_as_percent_of_the_mean_size": null, "mean_absolute_difference_in_changes_between_members_as_percent_of_their_mean_size": null}, "RPBE against rev-vdW-DF2": {"on_each_member's_sign": {"agree": 0, "disagree": 0, "too_close_to_tell": 3}, "on_each_pair's_order": {"agree": 0, "disagree": 0, "too_close_to_tell": 3}, "mean_difference": 0.0, "mean_absolute_difference_as_percent_of_the_mean_size": null, "mean_absolute_difference_in_changes_between_members_as_percent_of_their_mean_size": null}}}]}